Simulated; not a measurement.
{"material": "Pnnm PtO₂(010) on R-3m Sr₃V₂O₈(01-12)", "family": "junctions of semiconductors and insulators", "design": {"substrate": "Sr3V2O8", "film": "PtO2", "fit": 1}, "method": "One abrupt interface between two stoichiometric slabs in vacuum, at 0 K, with the film strained to the substrate. Indices are on the axes of each space group's standard setting. Each crystal was relaxed beforehand in r²SCAN+rVV10 in VASP. The learned potential PET-MAD ranked its faces and endings, and with D3 chose the arrangement, and but for magnetic metals and some other magnets set the film's thinning and inner displacements and each slab's far face, which DFT holds as they are. r²SCAN+rVV10 in our DFT code (PAW, 480 eV, dipole correction) relaxed up to 6 Å on each side of the interface, and the same atoms of each slab alone, for up to three pairs of endings. The values are those of the pair with the highest work of separation less the cost of its two cuts, which is the potential's less what the bare slabs gain in DFT. Band edges are those of the unstrained bulk crystals in HSE06, plus any spin–orbit shift from r²SCAN in VASP, lined up by the atoms' potentials in each slab's middle, and followed to the interface along any field there.", "check_against_measurements": {"summary": "The valence offsets were compared with published measurements on 103 pairs, whatever face was measured, and the conduction offsets on 40, many of them derived from measured gaps. They were 0.91 and 0.93 eV off (root mean square). Half of the valence offsets were within 0.38 eV, but 19 missed by over 1 eV, and the worst by 3.9 eV. Sorted afterwards, those with a face that is said to be made neutral by a partly filled plane, or with a warning of a field, did no better than predicting no change, and those with a gap of over 6 eV were about 1.2 eV off. The work and the dipole are unchecked. About a fifth of the library was added after this comparison: most of its magnets, ordered alloys and semimetals, every crystal of over 24 atoms, and those with Pr, Nd or a noble gas.", "properties": {"valence offset": {"bar": "missed, with a mean error in a change of 0.92 eV, against a bar of 0.35 and 1.76 for predicting no change", "least_change_taken_as_resolved": "0.95 eV"}, "conduction offset": {"bar": "missed, with a mean error in a change of 0.70 eV, against a bar of 0.35 and 1.42 for predicting no change", "least_change_taken_as_resolved": "0.95 eV"}}}, "known_limit": "Our DFT code often warns that a k-mesh, which is shifted off Γ, lacks the crystal's symmetry. For 107 bulk crystals with that warning, the HSE06 gaps were within 0.1 eV of VASP's. Its effect on the slabs is untested.", "warnings": ["Nothing tests how far the two crystals would react in time, or whether this interface could be grown. Other faces, endings or oxygen contents can give very different values."], "caution": "Some of these results are doubtful; see the notes after them.", "substrate": {"formula": "Sr3V2O8", "space_group": "R-3m", "lattice_lengths_A": [5.579, 5.579, 20.135], "face": "(01-12)", "cells_in_the_ending": 1, "outer_planes_before_relaxing": "SrO, O at 0.5 Å, V at 1.2 Å, SrO₂ at 1.9 Å", "on_the_relaxed_bare_face": "each element's outermost atom lies at a depth of 0.0 Å for O, 0.6 Å for Sr and 1.2 Å for V", "hse06_gap_eV": 5.23, "r2scan_rvv10_gap_without_spin_orbit_coupling_eV": 4.06, "spin_orbit_coupling_included": true, "bare_ionisation_energy_eV": 7.2, "bare_electron_affinity_eV": 1.97}, "film": {"formula": "PtO2", "space_group": "Pnnm", "lattice_lengths_A": [4.501, 4.525, 3.154], "face": "(010)", "cells_in_the_ending": 1, "outer_planes_before_relaxing": "O, Pt at 1.1 Å, O₂ at 2.2 Å (the cut goes through a plane of O₂, and leaves it partly filled, with O)", "on_the_relaxed_bare_face": "each element's outermost atom lies at a depth of 0.0 Å for O and 1.1 Å for Pt", "note": "The lattice lengths are the unstrained crystal's, and the bare levels the strained film's.", "hse06_gap_eV": 2.11, "r2scan_rvv10_gap_without_spin_orbit_coupling_eV": 0.87, "spin_orbit_coupling_included": true, "bare_ionisation_energy_eV": 8.51, "bare_electron_affinity_eV": 6.39}, "fit": "3 cells of PtO₂(010) on 1 of Sr₃V₂O₈(01-12), with [101] along [2-1-10], in 41.5 Å² and 155 atoms; the film is strained by +1.5% and −4.0% in the plane and +1.7% along its normal", "values": {"valence_offset_eV": 1.1, "conduction_offset_eV": -2.02, "work_of_separation_J_per_m2": 1.59, "shortest_distance_across_A": 1.99, "interface_dipole_eV": 2.41, "alignment": "straddling (type I), with the lower conduction edge in PtO₂ and the higher valence edge in PtO₂"}, "standard_errors": {}, "definitions": {"valence_offset_eV": "The film's valence edge less the substrate's.", "conduction_offset_eV": "The film's conduction edge less the substrate's.", "work_of_separation_J_per_m2": "The energy to part the interface into two relaxed slabs, with the film still strained.", "shortest_distance_across_A": "The shortest distance between an atom of the substrate and one of the film.", "interface_dipole_eV": "How far joining raises the film's levels against the substrate's, from where a common vacuum level puts them."}, "search": ["the learned potential PET-MAD, with D3's dispersion, relaxed 32 placings, and has a work of separation of 1.36 J/m² for this one", "Sr₃V₂O₈ ends, before relaxing and in one cell of its face, in SrO, O at 0.5 Å, V at 1.2 Å, SrO₂ at 1.9 Å", "PtO₂ ends, before relaxing and in one cell of its face, in O, Pt at 1.1 Å, O₂ at 2.2 Å (the cut goes through a plane of O₂, and leaves it partly filled, with O)"], "other_endings": [], "bonding": "shortest distance across 1.99 Å (Pt–O, the film's atom first); contacts within 1.17 times their covalent radii and 0.7 Å of both atoms' shortest: Pt–O 4.8 per nm² at 1.99–2.05 Å, O–V 2.4 per nm² at 2.21 Å, O–Sr 7.2 per nm² at 2.33–2.79 Å, Pt–Sr 2.4 per nm² at 3.02 Å", "structure": {"cell_A": [[5.579, 0.0, 0.0], [0.0, 7.445, 0.0], [0.0, 0.0, 60.48]], "symbols": "O Sr O V O O Sr O O V O Sr O O Sr O V O O Sr O O V O Sr O O Sr O V O O Sr O O V O Sr O O Sr O V O O Sr O O V O Sr O O Sr O V O O Sr O O V O Sr O O Pt O O Pt O O Pt O O Pt O O Pt O O Pt O O Pt O O Pt O O Pt O O Pt O O Pt O O Pt O O Pt O O Pt O O Pt O O Pt O O Pt O O Pt O O Pt O O Pt O O Pt O O Pt O O Pt O O Pt O O Pt O O Pt O O Pt O O Pt O O Pt O O Pt O", "substrate_atoms": 65, "positions_from_the_learned_potential_A": [[2.36, 3.59, 7.66], [0.09, 2.87, 8.31], [2.17, 6.24, 8.43], [2.67, 4.71, 8.89], [4.3, 1.29, 9.7], [1.4, 1.45, 9.82], [0.25, 6.61, 10.01], [1.56, 4.33, 10.18], [4.35, 4.61, 9.43], [2.87, 1.16, 10.63], [2.74, 7.09, 11.41], [0.03, 2.87, 11.66], [2.99, 2.36, 11.86], [5.51, 5.38, 12.2], [2.81, 4.88, 12.44], [0.04, 0.68, 12.67], [5.58, 6.6, 13.4], [1.4, 3.37, 14.06], [4.18, 3.37, 14.06], [2.79, 1.17, 14.22], [4.18, 6.42, 14.38], [1.4, 6.42, 14.38], [5.58, 3.19, 15.04], [5.58, 1.66, 15.77], [2.79, 4.95, 15.98], [5.58, 4.41, 16.24], [2.79, 0.02, 16.55], [5.58, 6.93, 16.81], [2.79, 2.78, 17.02], [2.79, 1.25, 17.75], [4.18, 5.46, 18.41], [1.39, 5.46, 18.41], [5.58, 3.26, 18.57], [1.39, 1.07, 18.73], [4.18, 1.07, 18.73], [2.79, 5.28, 19.39], [2.79, 3.75, 20.13], [0.0, 7.04, 20.33], [2.79, 6.5, 20.59], [0.0, 2.11, 20.91], [2.79, 1.58, 21.17], [5.58, 4.87, 21.37], [5.58, 3.34, 22.11], [1.4, 0.1, 22.77], [4.18, 0.1, 22.77], [2.79, 5.35, 22.93], [4.18, 3.16, 23.09], [1.4, 3.16, 23.09], [5.58, 7.37, 23.75], [0.04, 5.8, 24.36], [2.77, 1.66, 24.75], [0.0, 1.12, 24.99], [2.82, 4.14, 25.24], [5.57, 3.67, 25.5], [2.97, 6.86, 25.53], [2.82, 5.4, 26.4], [4.22, 2.28, 27.35], [1.54, 2.03, 27.21], [5.45, 7.41, 27.3], [1.3, 5.3, 27.18], [4.22, 5.18, 27.34], [2.85, 1.77, 28.31], [3.1, 0.16, 28.51], [0.17, 3.82, 28.76], [1.79, 2.35, 29.78], [3.13, 7.26, 52.82], [3.76, 5.8, 51.69], [2.39, 6.73, 50.55], [5.22, 6.73, 50.65], [1.03, 5.82, 49.45], [2.46, 4.93, 48.33], [3.41, 7.42, 48.26], [3.82, 5.81, 47.17], [2.37, 6.67, 46.07], [5.16, 6.67, 45.96], [1.03, 5.81, 44.87], [2.49, 4.95, 43.77], [3.42, 7.43, 43.66], [3.82, 5.81, 42.56], [2.37, 6.67, 41.47], [5.16, 6.67, 41.36], [1.03, 5.81, 40.26], [2.49, 4.95, 39.17], [3.42, 7.43, 39.05], [3.82, 5.81, 37.96], [2.37, 6.67, 36.86], [5.16, 6.67, 36.75], [1.03, 5.8, 35.67], [2.48, 4.93, 34.57], [3.39, 7.42, 34.51], [3.83, 5.82, 33.4], [2.47, 6.72, 32.23], [5.17, 6.72, 32.29], [0.99, 5.82, 31.15], [2.33, 4.91, 30.02], [4.99, 4.78, 52.82], [0.04, 3.32, 51.69], [4.25, 4.25, 50.55], [1.5, 4.25, 50.65], [2.89, 3.34, 49.45], [4.32, 2.45, 48.33], [5.27, 4.94, 48.26], [0.1, 3.33, 47.17], [4.23, 4.19, 46.07], [1.44, 4.18, 45.96], [2.89, 3.33, 44.87], [4.35, 2.47, 43.77], [5.28, 4.95, 43.66], [0.1, 3.33, 42.56], [4.23, 4.19, 41.47], [1.44, 4.18, 41.36], [2.89, 3.33, 40.26], [4.35, 2.47, 39.17], [5.28, 4.95, 39.05], [0.1, 3.33, 37.96], [4.23, 4.19, 36.86], [1.44, 4.18, 36.75], [2.89, 3.32, 35.66], [4.33, 2.45, 34.56], [5.27, 4.92, 34.5], [0.09, 3.33, 33.36], [4.27, 4.25, 32.22], [1.47, 4.22, 32.25], [2.84, 3.31, 31.1], [4.22, 2.37, 29.99], [1.27, 2.3, 52.82], [1.9, 0.84, 51.69], [0.53, 1.77, 50.55], [3.36, 1.77, 50.65], [4.75, 0.86, 49.45], [0.6, 7.41, 48.33], [1.55, 2.46, 48.26], [1.96, 0.84, 47.17], [0.51, 1.7, 46.07], [3.3, 1.7, 45.96], [4.75, 0.84, 44.87], [0.63, 7.43, 43.77], [1.56, 2.47, 43.66], [1.96, 0.84, 42.56], [0.51, 1.7, 41.47], [3.3, 1.7, 41.36], [4.75, 0.84, 40.26], [0.63, 7.43, 39.17], [1.56, 2.47, 39.05], [1.96, 0.84, 37.96], [0.51, 1.7, 36.86], [3.3, 1.7, 36.75], [4.75, 0.84, 35.66], [0.62, 7.42, 34.57], [1.52, 2.45, 34.49], [1.96, 0.85, 33.38], [0.52, 1.73, 32.2], [3.32, 1.75, 32.26], [4.67, 0.78, 31.13], [0.27, 7.16, 29.95]], "relaxed_positions_A": [[2.36, 3.59, 7.66], [0.09, 2.87, 8.31], [2.17, 6.24, 8.43], [2.67, 4.71, 8.89], [4.3, 1.29, 9.7], [1.4, 1.45, 9.82], [0.25, 6.61, 10.01], [1.56, 4.33, 10.18], [4.35, 4.61, 9.43], [2.87, 1.16, 10.63], [2.74, 7.09, 11.41], [0.03, 2.87, 11.66], [2.99, 2.36, 11.86], [5.51, 5.38, 12.2], [2.81, 4.88, 12.44], [0.04, 0.68, 12.67], [5.58, 6.6, 13.4], [1.4, 3.37, 14.06], [4.18, 3.37, 14.06], [2.79, 1.17, 14.22], [4.18, 6.42, 14.38], [1.4, 6.42, 14.38], [5.58, 3.19, 15.04], [5.58, 1.66, 15.77], [2.79, 4.95, 15.98], [5.58, 4.41, 16.24], [2.79, 0.02, 16.55], [5.58, 6.93, 16.81], [2.79, 2.78, 17.02], [2.79, 1.25, 17.75], [4.18, 5.46, 18.41], [1.39, 5.46, 18.41], [5.58, 3.26, 18.57], [1.39, 1.07, 18.73], [4.18, 1.07, 18.73], [2.79, 5.28, 19.39], [2.79, 3.75, 20.13], [0.0, 7.04, 20.33], [2.79, 6.5, 20.59], [0.0, 2.11, 20.91], [2.79, 1.58, 21.17], [5.58, 4.87, 21.37], [5.58, 3.34, 22.11], [1.4, 0.1, 22.77], [4.18, 0.1, 22.77], [2.79, 5.35, 22.93], [4.18, 3.16, 23.09], [1.4, 3.16, 23.09], [5.58, 7.37, 23.75], [0.02, 5.8, 24.37], [2.76, 1.55, 24.66], [-0.01, 1.12, 25.01], [2.85, 3.94, 25.35], [5.5, 3.66, 25.47], [2.86, 6.67, 25.31], [2.79, 5.33, 26.34], [4.43, 2.32, 27.53], [2.02, 1.33, 27.24], [5.54, 7.42, 27.29], [1.27, 5.26, 27.14], [4.17, 5.32, 27.33], [3.07, 1.77, 28.47], [3.54, 0.34, 29.37], [0.1, 4.21, 28.95], [1.89, 2.66, 29.53], [3.15, 7.35, 52.78], [3.77, 5.89, 51.65], [2.41, 6.82, 50.51], [5.23, 6.82, 50.61], [1.05, 5.91, 49.41], [2.48, 5.02, 48.29], [3.43, 7.51, 48.23], [3.84, 5.89, 47.13], [2.39, 6.75, 46.04], [5.17, 6.75, 45.92], [1.05, 5.9, 44.83], [2.5, 5.03, 43.73], [3.43, 7.52, 43.62], [3.84, 5.89, 42.53], [2.39, 6.75, 41.43], [5.17, 6.75, 41.32], [1.05, 5.9, 40.23], [2.5, 5.03, 39.13], [3.43, 7.52, 39.02], [3.84, 5.89, 37.92], [2.39, 6.75, 36.83], [5.17, 6.75, 36.72], [1.05, 5.89, 35.63], [2.5, 5.02, 34.55], [3.39, 7.51, 34.47], [3.85, 5.91, 33.38], [2.5, 6.8, 32.25], [5.05, 6.77, 32.07], [1.07, 6.03, 31.15], [2.49, 5.15, 30.05], [5.01, 4.87, 52.78], [0.05, 3.41, 51.65], [4.27, 4.34, 50.51], [1.52, 4.34, 50.61], [2.91, 3.43, 49.41], [4.34, 2.54, 48.29], [5.29, 5.03, 48.23], [0.12, 3.41, 47.13], [4.25, 4.27, 46.04], [1.46, 4.27, 45.92], [2.91, 3.41, 44.83], [4.36, 2.55, 43.73], [5.29, 5.04, 43.62], [0.12, 3.41, 42.53], [4.25, 4.27, 41.43], [1.46, 4.27, 41.32], [2.91, 3.41, 40.23], [4.36, 2.55, 39.13], [5.29, 5.04, 39.02], [0.12, 3.41, 37.92], [4.25, 4.27, 36.83], [1.46, 4.27, 36.72], [2.9, 3.4, 35.63], [4.33, 2.52, 34.52], [5.28, 5.01, 34.46], [0.1, 3.42, 33.34], [4.24, 4.33, 32.25], [1.44, 4.36, 32.21], [2.85, 3.48, 31.07], [4.33, 2.66, 30.06], [1.29, 2.39, 52.78], [1.91, 0.92, 51.65], [0.55, 1.85, 50.51], [3.38, 1.86, 50.61], [4.77, 0.95, 49.41], [0.62, 7.5, 48.29], [1.57, 2.55, 48.23], [1.98, 0.93, 47.13], [0.53, 1.79, 46.04], [3.31, 1.79, 45.92], [4.77, 0.93, 44.83], [0.64, 7.52, 43.73], [1.57, 2.56, 43.62], [1.98, 0.93, 42.53], [0.53, 1.79, 41.43], [3.31, 1.79, 41.32], [4.77, 0.93, 40.23], [0.64, 7.52, 39.13], [1.57, 2.56, 39.02], [1.98, 0.93, 37.92], [0.53, 1.79, 36.83], [3.31, 1.79, 36.72], [4.76, 0.92, 35.63], [0.61, 7.49, 34.51], [1.54, 2.53, 34.43], [1.97, 0.94, 33.33], [0.5, 1.79, 32.2], [3.31, 1.84, 32.15], [4.67, 0.92, 30.98], [0.46, 7.35, 29.89]], "largest_force_eV_per_A": 0.075}, "notes_on_the_results": {"warnings": ["Alone, the slab of PtO₂ has states deep in its gap, as a face that isn't fully reconstructed does. Its bare levels, the dipole and the work may therefore be far from a real surface's, and so may the line-up where the crystals hardly bond.", "The joined cell has next to no gap in r²SCAN, so the offsets depend on how the states there are filled."]}, "run_times": ["structure search with the learned potential PET-MAD and D3 (155 atoms): 409 s on 16 vCPUs (Intel Xeon).", "r²SCAN+rVV10 potentials and edges of a bulk crystal in our DFT code, 2 runs (6 to 13 atoms): 5 to 11 s each on 16 vCPUs (AMD EPYC).", "HSE06 band edges of a bulk crystal in our DFT code, 2 runs (6 to 13 atoms): 6 to 22 s each on 16 vCPUs (AMD EPYC).", "r²SCAN+rVV10 relaxation of a slab in our DFT code, 3 runs (65 to 155 atoms): 45 to 1,374 s each on 16 vCPUs (AMD EPYC, Intel Xeon).", "r²SCAN+rVV10 single point of a slab in our DFT code, 3 runs (65 to 155 atoms): 52 to 318 s each on 16 vCPUs (AMD EPYC, Intel Xeon)."]}